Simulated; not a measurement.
{"subject": "Segregation of Cl to the (10-12)[1-210] symmetric tilt boundary of Ru (hcp)", "series": ["Guests at the (10-12)[1-210] symmetric tilt boundary of Ru (hcp), in which the guest changes", "Cl at the grain boundaries of Ru (hcp), in which the boundary changes", "Cl at the (10-12)[1-210] symmetric tilt boundary of hcp metals, in which the host changes"], "method": "Plane-wave PAW r²SCAN, at a cutoff of 450 eV, with no spin–orbit coupling, zero-point energy or entropy. The periodic cell has 128 sites and one guest for every 0.69 nm² of the boundary, 8.3 Å from its images. Its size is fixed, and its second boundary, whose atoms are held, is 12.7 Å away. The learned potential PET-MAD proposed forms at the boundary from 55 starts. r²SCAN relaxed 7 of those forms, mostly the likeliest to be lowest. The perfect crystal, in a cell of 96 sites, was searched likewise. The starts had the guest both on sites and in holes, and an atom that it replaces goes to the perfect crystal. A guest beside a vacancy wasn't tried, and a large one may lie lower there. Relaxations ran to 0.015 eV/Å, looser than the program's default, on 6 k-points with a Gaussian smearing of 0.25 eV. Each energy is a single point on 36 k-points, at a smearing of 0.15 eV, with a search for lower electronic states, extrapolated to no smearing. In those the program solves a few k-points and interpolates to the rest, which isn't its default, and the search's trials take a coarser mesh. The other cells' meshes are about as dense. The other methods are such single points on r²SCAN's lowest structures, scaled to their own volume of Ru: PBEsol (390 eV, lengths × 0.9954) and RPBE (390 eV, lengths × 1.0116). Neighbours are an element's atoms up to 1.25 times as far as its nearest. A segregation energy is a form's energy less that of the guest's lowest form in the perfect crystal, so a negative one means that the boundary binds it. Whether the guest would dissolve or precipitate isn't tested.", "known_errors": "In our tests on 14 cases in metals, twice the area moved the lowest segregation energy by 0.04 eV on average (6% of the mean size, and at most 0.20 eV), and the change in the work of separation by 0.05 eV on average (5% of the mean size, and at most 0.39 eV). Harder searches on other potentials found a form over 0.05 eV lower, in the bulk or at the boundary, in none of 40 random cases, and on the faces in 1 of 40.", "lab_check": "This sort missed its lab check, of segregation energies in metals. Differences between guests' enthalpies in one metal were off by 0.43 eV, or 139% of their measured size. The median of three of our higher-energy boundaries stood for a polycrystal. Ours is the lowest site's energy at 0 K, while a measurement is made hot, and averages over many sites.", "clean_boundary": {"method": "r²SCAN", "crystal": "hcp", "disorientation_deg": 84.59, "energy_J_m2": 0.97, "excess_volume_A": 0.09, "work_of_separation_J_m2": 5.69, "roomiest_hole_radius_A": 1.89, "roomiest_hole_radius_in_the_bulk_A": 1.89, "repeat_in_coincidence_cells": 1, "found_by": "A search of 2,447 trials on interatomic potentials, ranked by the learned PET-MAD, varied the grains' slide, the boundary's number of atoms and its repeat, at the crystal's composition. r²SCAN relaxed the lowest candidates, and this is the lowest of those that ended soundly, or the simplest that ties with it."}, "in_the_perfect_crystal": [{"form": "in place of Ru", "r²SCAN": {"site_without_the_guest": {"neighbours": "12 Ru at a mean 2.67 Å", "Voronoi_volume_A3": 13.5}, "guest_off_that_site_A": 0.53, "guest_to_neighbours_A": {"Ru": [2.31, 2.31, 2.31, 2.82, 2.82, 2.82, 2.82, 2.83, 2.83]}, "guest_Voronoi_volume_A3": 14.2, "largest_move_of_the_host_A": 0.08, "guest_Bader_charge_e": -0.48}}], "at_the_boundary": [{"form": "in place of Ru, on the plane (the tightest site)", "such_places_per_nm2": 5.84, "r²SCAN": {"site_without_the_guest": {"neighbours": "11 Ru at a mean 2.61 Å", "Voronoi_volume_A3": 12.9}, "guest_off_that_site_A": 0.42, "guest_to_neighbours_A": {"Ru": [2.28, 2.4, 2.4, 2.4, 2.4]}, "guest_Voronoi_volume_A3": 13.2, "largest_move_of_the_host_A": 0.12, "guest_Bader_charge_e": -0.54, "segregation_energy_eV": -1.04}}, {"form": "in place of Ru, on the plane (the roomiest site)", "such_places_per_nm2": 5.84, "r²SCAN": {"site_without_the_guest": {"neighbours": "13 Ru at a mean 2.79 Å", "Voronoi_volume_A3": 14.8}, "guest_off_that_site_A": 0.54, "guest_to_neighbours_A": {"Ru": [2.41, 2.41, 2.41, 2.42, 2.83, 2.85]}, "guest_Voronoi_volume_A3": 15.4, "largest_move_of_the_host_A": 0.1, "guest_Bader_charge_e": -0.5, "segregation_energy_eV": -0.72}}, {"form": "in place of Ru, 1.9 Å from the plane", "such_places_per_nm2": 11.68, "r²SCAN": {"site_without_the_guest": {"neighbours": "12 Ru at a mean 2.69 Å", "Voronoi_volume_A3": 13.6}, "guest_off_that_site_A": 0.4, "guest_to_neighbours_A": {"Ru": [2.32, 2.33, 2.34, 2.79, 2.79, 2.79, 2.8, 2.81, 2.82]}, "guest_Voronoi_volume_A3": 14.2, "largest_move_of_the_host_A": 0.17, "guest_Bader_charge_e": -0.51, "segregation_energy_eV": -0.64}}, {"form": "in place of Ru, 1.2 Å from the plane", "such_places_per_nm2": 11.68, "r²SCAN": {"site_without_the_guest": {"neighbours": "12 Ru at a mean 2.68 Å", "Voronoi_volume_A3": 13.6}, "guest_off_that_site_A": 0.68, "guest_to_neighbours_A": {"Ru": [2.35, 2.35, 2.41, 2.41, 2.75, 2.87, 2.87]}, "guest_Voronoi_volume_A3": 14.3, "largest_move_of_the_host_A": 0.17, "guest_Bader_charge_e": -0.52, "segregation_energy_eV": -0.54}}, {"form": "in place of Ru, 2.2 Å from the plane", "such_places_per_nm2": 11.68, "r²SCAN": {"site_without_the_guest": {"neighbours": "12 Ru at a mean 2.68 Å", "Voronoi_volume_A3": 13.6}, "guest_off_that_site_A": 0.71, "guest_to_neighbours_A": {"Ru": [2.35, 2.35, 2.44, 2.44, 2.48, 2.87, 2.88]}, "guest_Voronoi_volume_A3": 14.4, "largest_move_of_the_host_A": 0.25, "guest_Bader_charge_e": -0.53, "segregation_energy_eV": -0.42}}, {"form": "in place of Ru, 3.4 Å from the plane", "such_places_per_nm2": 11.68, "r²SCAN": {"site_without_the_guest": {"neighbours": "12 Ru at a mean 2.68 Å", "Voronoi_volume_A3": 13.6}, "guest_off_that_site_A": 0.56, "guest_to_neighbours_A": {"Ru": [2.35, 2.35, 2.39, 2.39, 2.78, 2.84, 2.84]}, "guest_Voronoi_volume_A3": 14.3, "largest_move_of_the_host_A": 0.12, "guest_Bader_charge_e": -0.49, "segregation_energy_eV": -0.15}}], "lowest_form": {"segregation_energy_eV": {"r²SCAN": -1.04, "PBEsol": -1.09, "RPBE": -0.91}, "agreement": "The methods agree on the sign. In r²SCAN, PBEsol and RPBE the boundary binds the guest. They span 0.18 eV, or 17% of the largest."}, "cohesion": {"method": "The cell is parted at the weakest cut that was found for the clean boundary (others may be as weak) by 13 Å of vacuum, with a dipole correction, and relaxed. The change in the work of separation is the guest's energy on the faces less that in its lowest form at the boundary (Rice and Wang's measure), so a positive one strengthens it and a negative one embrittles it. This is ideal brittle parting, with no plasticity, and it matters only as far as the guest gathers there. r²SCAN relaxed 6 of the potential's forms on the faces.", "lab_check": "This sort passed its lab check, of the sign of a guest's effect on cohesion in metals. Most of those measurements are loose, and the size of the change is unchecked.", "with_the_guest_in_its_lowest_form_on_or_just_under_either_face": {"form": "added, 1.5 Å beyond the outermost plane of a face", "r²SCAN": {"guest_to_neighbours_A": {"Ru": [2.46, 2.46, 2.5]}, "largest_move_of_the_host_A": 0.07, "guest_Bader_charge_e": -0.51, "change_in_work_function_eV": 0.09, "segregation_energy_eV": -6.54}, "change_in_work_of_separation_eV_per_guest": {"r²SCAN": -5.5, "PBEsol": -5.2, "RPBE": -5.3}, "at_this_coverage": {"r²SCAN": {"J_m2": -1.29, "percent_of_the_clean_work": -22.6}}, "agreement": "The methods agree on the sign. In r²SCAN, PBEsol and RPBE it lowers the work of separation of the boundary. They span 0.30 eV, or 5% of the largest."}, "with_the_guest_left_where_that_cut_finds_it": {"form": "1.8 Å beyond the outermost plane of a face, with one Ru site left empty 3.4 Å away", "r²SCAN": {"site_without_the_guest": {"neighbours": "9 Ru at a mean 2.64 Å"}, "guest_off_that_site_A": 3.4, "guest_to_neighbours_A": {"Ru": [2.35, 2.35]}, "largest_move_of_the_host_A": 0.16, "guest_Bader_charge_e": -0.51, "change_in_work_function_eV": 0.25, "segregation_energy_eV": -5.3}, "change_in_work_of_separation_eV_per_guest": {"r²SCAN": -4.26, "PBEsol": -3.75, "RPBE": -4.25}, "at_this_coverage": {"r²SCAN": {"J_m2": -1.0, "percent_of_the_clean_work": -17.5}}, "agreement": "The methods agree on the sign. In r²SCAN, PBEsol and RPBE it lowers the work of this parting, which isn't the easiest. They span 0.51 eV, or 12% of the largest."}}, "structure": {"about": "The lowest form at the boundary, relaxed in r²SCAN, in Å, from the guest outwards. The boundary is normal to z.", "cell": [[5.408, 6.333, 0.0], [-5.408, 6.333, 0.0], [0.0, 0.0, 25.388]], "atoms": "Cl 0.00 0.00 0.00; Ru 0.00 2.28 0.00; Ru 1.37 0.42 -1.92; Ru -1.37 0.42 -1.92; Ru 1.37 0.42 1.93; Ru -1.37 0.42 1.93; Ru -2.82 -0.43 0.00; Ru 2.82 -0.44 0.00; Ru 1.37 -2.29 -1.32; Ru -1.37 -2.29 -1.32; Ru 1.37 -2.29 1.32; Ru -1.37 -2.29 1.32; Ru -2.70 2.15 0.00; Ru 2.70 2.15 0.00; Ru 0.00 -1.31 -3.41; Ru 0.00 -1.31 3.41; Ru 0.00 2.44 -2.92; Ru 0.00 2.44 2.93; Ru 0.00 -4.13 0.00; Ru 1.35 4.06 -1.32; Ru -1.35 4.06 1.32; Ru -1.35 4.06 -1.32; Ru 1.35 4.06 1.32; Ru 4.06 0.46 -1.96; Ru -4.07 0.45 -1.96; Ru 4.07 0.46 1.97; Ru -4.07 0.46 1.97; Ru 2.70 -1.31 -3.44; Ru -2.70 -1.31 -3.44; Ru 2.70 -1.31 3.45; Ru -2.70 -1.30 3.45; Ru 2.70 2.45 -2.90; Ru -2.71 2.45 -2.90; Ru 2.70 2.45 2.90; Ru -2.71 2.45 2.90; Ru 1.35 0.69 -4.51; Ru -1.35 0.69 -4.51; Ru 1.35 0.69 4.52; Ru -1.35 0.69 4.52; Ru 0.00 -3.88 -2.92; Ru 0.00 -3.88 2.92; Ru 0.00 5.92 0.00; Ru 1.35 -3.06 -5.02; Ru -1.36 -3.06 -5.02; Ru 1.35 -3.06 5.03; Ru -1.36 -3.06 5.03; Ru 0.00 5.02 -3.46; Ru 0.00 5.02 3.46; Ru 4.05 0.68 -4.54; Ru -4.06 0.68 -4.54; Ru 4.05 0.68 4.54; Ru -4.06 0.68 4.54; Ru 1.35 3.27 -5.02; Ru -1.36 3.27 -5.02; Ru 1.35 3.27 5.02; Ru -1.36 3.27 5.02; Ru 0.00 -1.05 -6.06; Ru 0.00 -1.05 6.07; Ru 2.70 -1.05 -6.07; Ru -2.71 -1.05 -6.07; Ru 2.70 -1.05 6.08; Ru -2.71 -1.05 6.08; Ru 0.00 1.55 -6.61; Ru 0.00 1.55 6.61; Ru 2.70 1.55 -6.61; Ru -2.70 1.55 -6.61; Ru 2.70 1.55 6.62; Ru -2.70 1.55 6.62; Ru 0.00 5.29 -6.07; Ru 0.00 5.29 6.08; Ru 0.00 -4.78 -6.62; Ru 0.00 -4.78 6.62; Ru 1.35 -2.77 -7.66; Ru -1.35 -2.77 -7.66; Ru 1.35 -2.77 7.67; Ru -1.35 -2.77 7.67; Ru 1.35 -0.18 -8.16; Ru -1.35 -0.18 -8.16; Ru 1.35 -0.18 8.16; Ru -1.35 -0.18 8.16; Ru 1.35 3.57 -7.66; Ru -1.35 3.57 -7.66; Ru 1.35 3.56 7.67; Ru -1.35 3.56 7.67; Ru 4.05 -0.18 -8.16; Ru -4.06 -0.18 -8.16; Ru 4.05 -0.18 8.17; Ru -4.06 -0.18 8.17; Ru 0.00 1.82 -9.24; Ru 0.00 1.81 9.25; Ru 2.70 1.81 -9.24; Ru -2.71 1.81 -9.24; Ru 2.70 1.81 9.25; Ru -2.71 1.81 9.25; Ru 0.00 -1.94 -9.77; Ru 0.00 -1.94 9.77; Ru 0.00 -4.52 -9.25; Ru 0.00 -4.52 9.25; Ru 2.70 -1.94 -9.77; Ru -2.71 -1.94 -9.77; Ru 2.70 -1.94 9.78; Ru -2.71 -1.94 9.78; Ru 0.00 4.40 -9.77; Ru 0.00 4.39 9.77; Ru 1.35 0.06 -10.74; Ru -1.35 0.06 -10.74; Ru 1.35 0.06 10.75; Ru -1.35 0.06 10.75; Ru 4.05 0.06 -10.74; Ru -4.06 0.06 -10.74; Ru 4.05 0.06 10.75; Ru -4.06 0.06 10.75; Ru 1.35 2.79 -11.38; Ru -1.35 2.79 -11.38; Ru 1.35 2.79 11.39; Ru -1.35 2.79 11.39; Ru 1.35 -3.54 -11.38; Ru -1.35 -3.54 -11.38; Ru 1.35 -3.54 11.39; Ru -1.35 -3.54 11.39; Ru 0.00 0.94 -12.69; Ru 0.00 -1.65 -12.69; Ru 2.70 0.94 -12.69; Ru -2.71 0.94 -12.69; Ru 2.70 -1.65 -12.69; Ru -2.71 -1.65 -12.69; Ru 0.00 4.68 -12.69; Ru 0.00 -5.39 -12.69"}, "run_times": ["relaxations with the learned potential PET-MAD, which propose the guest's sites, 3 runs (96 to 128 atoms): 72 to 250 s each on 16 vCPUs (AMD EPYC).", "r²SCAN relaxation, 15 runs (96 to 129 atoms): 79 to 586 s each on 8 vCPUs (AMD EPYC).", "r²SCAN single point, with a search for lower electronic states, in the DFT code, 2 runs (96 atoms): 659 to 835 s each on 8 vCPUs (AMD EPYC).", "PBEsol stresses of the perfect crystal, for its lattice, in the DFT code (2 atoms): 13 s on 16 vCPUs (AMD EPYC).", "PBEsol single point, with a search for lower electronic states, in the DFT code, 2 runs (96 atoms): 377 to 493 s each on 8 vCPUs (AMD EPYC).", "RPBE stresses of the perfect crystal, for its lattice, in the DFT code (2 atoms): 13 s on 16 vCPUs (AMD EPYC).", "RPBE single point, with a search for lower electronic states, in the DFT code, 2 runs (96 atoms): 423 to 478 s each on 8 vCPUs (AMD EPYC).", "r²SCAN single point, with a search for lower electronic states, in the DFT code (128 atoms): 493 s on 16 vCPUs (AMD EPYC).", "r²SCAN single point, with a search for lower electronic states, in the DFT code, 9 runs (128 to 129 atoms): 39 to 76 s each on one H200.", "r²SCAN single point, with a search for lower electronic states, in the DFT code (128 atoms): 41 s on one H100.", "PBEsol single point, with a search for lower electronic states, in the DFT code, 4 runs (128 to 129 atoms): 20 to 28 s each on one H200.", "PBEsol single point, with a search for lower electronic states, in the DFT code (128 atoms): 23 s on one H100.", "RPBE single point, with a search for lower electronic states, in the DFT code, 4 runs (128 to 129 atoms): 22 to 29 s each on one H200.", "RPBE single point, with a search for lower electronic states, in the DFT code (128 atoms): 24 s on one H100.", "r²SCAN relaxation, 6 runs (128 to 129 atoms): 13 to 29 s each on one H200.", "r²SCAN relaxation (129 atoms): 307 s on 16 vCPUs (AMD EPYC)."]}